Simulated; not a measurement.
{"material": "amorphous Si₅₅Al₄₅ oxide", "family": "silicate, aluminate and oxynitride glasses", "design": {"Al": 45, "Mg": 0, "Sr": 0, "La": 0, "Y": 0, "Sc": 0, "Ta": 0, "Ti": 0, "nitrogen": 0}, "nominal_atomic_percent": {"Si": 19.82, "Al": 16.22, "O": 63.96}, "method": "One small cell of this glass, which a learned potential quenched from the melt. r²SCAN in the DFT code relaxed the atoms without spin, in a cell whose volume the potential had set, and HSE06 was run on the result. A gap lies between a cell's highest filled and lowest empty levels at Γ, so tail and defect states count. The formation energy is from the elements' crystals and O₂ and N₂ molecules, with no correction. The quench is many orders of magnitude faster than any real melt's, and the glass has no hydrogen or pores, so a deposited film may be denser or lighter. This composition may crystallise or unmix when it is really melted.", "check_against_measurements": "None of these values has been checked against measurements.", "atoms_in_the_cell": {"Al": 12, "O": 50, "Si": 16}, "shows_crystalline_order": false, "formation_energy_ev_per_atom": -2.964, "r2scan_gap_ev": 4.281, "hse06_gap_ev": 5.395, "relaxation": {"converged": true, "steps": 5, "energy_change_ev": -0.08, "largest_force_left_ev_per_angstrom": 0.044}, "structure_from_the_learned_potential": {"cubic_cell_side_angstrom": 10.269, "positions_angstrom": {"Al": [[5.06, 9.147, 3.453], [8.847, 3.156, 9.319], [2.555, 9.461, 4.592], [8.368, 8.381, 3.676], [8.405, 8.838, 6.743], [9.204, 9.903, 1.153], [6.419, 8.724, 1.153], [6.049, 7.317, 8.888], [3.772, 7.602, 6.236], [3.786, 8.833, 0.295], [9.69, 0.572, 4.579], [6.733, 9.921, 9.027]], "O": [[3.117, 5.934, 6.407], [8.979, 6.534, 9.033], [5.943, 4.389, 4.219], [5.377, 5.528, 9.163], [1.612, 6.641, 4.581], [6.747, 8.642, 2.932], [7.022, 2.644, 5.963], [3.152, 4.403, 8.328], [2.642, 4.611, 0.603], [1.201, 6.334, 9.5], [1.746, 8.779, 3.228], [8.73, 1.976, 8.049], [0.967, 10.231, 5.358], [4.618, 3.106, 9.96], [2.516, 8.833, 6.461], [7.474, 10.033, 0.417], [0.524, 6.007, 6.96], [0.229, 4.106, 2.779], [4.821, 7.052, 7.541], [5.356, 8.894, 9.627], [10.051, 4.195, 8.652], [4.424, 2.543, 5.281], [9.109, 10.005, 3.074], [6.963, 7.197, 0.281], [3.885, 0.34, 3.93], [5.826, 4.594, 1.445], [9.239, 8.157, 0.93], [10.216, 2.143, 4.322], [1.499, 6.529, 1.906], [5.355, 4.531, 6.778], [10.078, 8.732, 7.235], [7.207, 3.721, 9.554], [1.379, 0.411, 8.056], [7.914, 8.153, 5.296], [2.081, 2.264, 9.722], [7.825, 3.49, 2.7], [9.684, 7.305, 3.374], [9.354, 2.89, 0.7], [6.484, 0.765, 7.756], [4.73, 9.067, 1.75], [8.853, 5.492, 1.236], [4.192, 8.292, 4.697], [8.478, 0.396, 5.981], [5.198, 2.379, 2.799], [0.182, 0.412, 0.244], [7.295, 8.485, 8.102], [3.411, 7.168, 0.191], [2.707, 10.046, 10.189], [1.409, 4.142, 5.21], [2.479, 2.575, 3.434]], "Si": [[8.604, 6.816, 0.334], [5.816, 4.204, 10.117], [1.093, 9.608, 6.917], [1.574, 5.612, 5.81], [7.673, 1.525, 6.955], [2.195, 6.18, 0.505], [1.527, 0.715, 9.676], [0.066, 5.74, 8.516], [3.956, 2.004, 3.817], [4.326, 5.367, 7.698], [9.152, 3.983, 1.846], [1.021, 3.231, 3.907], [6.218, 3.705, 2.757], [5.702, 3.524, 5.591], [3.053, 3.532, 9.724], [1.0, 7.335, 3.214]]}}, "structure_relaxed_by_dft": {"cubic_cell_side_angstrom": 10.269, "positions_angstrom": {"Al": [[5.061, 9.116, 3.443], [8.868, 3.166, 9.323], [2.543, 9.454, 4.587], [8.36, 8.374, 3.671], [8.382, 8.83, 6.719], [9.221, 9.898, 1.154], [6.412, 8.727, 1.133], [6.049, 7.302, 8.891], [3.74, 7.578, 6.208], [3.773, 8.835, 0.304], [9.681, 0.573, 4.571], [6.734, 9.908, 9.022]], "O": [[3.134, 5.898, 6.384], [8.994, 6.537, 9.043], [5.96, 4.391, 4.221], [5.385, 5.532, 9.153], [1.621, 6.667, 4.612], [6.742, 8.622, 2.909], [7.03, 2.657, 5.982], [3.142, 4.435, 8.341], [2.623, 4.604, 0.605], [1.208, 6.373, 9.523], [1.752, 8.772, 3.214], [8.764, 1.979, 8.054], [0.97, 10.227, 5.337], [4.616, 3.119, 9.951], [2.504, 8.825, 6.453], [7.479, 10.024, 0.406], [0.546, 6.009, 6.984], [0.24, 4.102, 2.77], [4.799, 7.06, 7.535], [5.357, 8.875, 9.633], [10.093, 4.209, 8.701], [4.44, 2.551, 5.282], [9.102, 9.996, 3.077], [6.975, 7.194, 0.271], [3.899, 0.339, 3.944], [5.826, 4.597, 1.444], [9.244, 8.15, 0.967], [10.198, 2.147, 4.312], [1.467, 6.514, 1.928], [5.357, 4.529, 6.782], [10.056, 8.742, 7.196], [7.213, 3.726, 9.552], [1.361, 0.419, 8.034], [7.838, 8.176, 5.278], [2.067, 2.275, 9.7], [7.823, 3.481, 2.691], [9.693, 7.313, 3.445], [9.362, 2.885, 0.703], [6.514, 0.766, 7.761], [4.731, 9.109, 1.742], [8.857, 5.483, 1.234], [4.175, 8.273, 4.677], [8.483, 0.406, 5.98], [5.192, 2.398, 2.797], [0.184, 0.399, 0.212], [7.277, 8.469, 8.086], [3.413, 7.164, 0.256], [2.718, 10.058, 10.156], [1.396, 4.135, 5.21], [2.471, 2.55, 3.453]], "Si": [[8.62, 6.813, 0.343], [5.828, 4.203, 10.116], [1.077, 9.61, 6.895], [1.571, 5.604, 5.815], [7.699, 1.538, 6.966], [2.181, 6.171, 0.533], [1.528, 0.722, 9.649], [0.086, 5.747, 8.538], [3.961, 2.011, 3.823], [4.32, 5.369, 7.691], [9.159, 3.975, 1.843], [1.01, 3.228, 3.907], [6.225, 3.718, 2.754], [5.718, 3.527, 5.59], [3.051, 3.541, 9.726], [0.998, 7.332, 3.235]]}}, "run_times": ["a learned potential's quench at 7 K/ps in LAMMPS, 4 melts to a run, 4 runs (397 to 402 atoms): 3,288 to 3,925 s each on 4 vCPUs (AMD EPYC).", "a learned potential's quench of 6 small cells in LAMMPS (78 atoms): 191 s on 4 vCPUs (Intel Xeon).", "r²SCAN relaxation, 6 runs (78 to 83 atoms): 31 to 54 s each on 16 vCPUs (AMD EPYC, Intel Xeon).", "r²SCAN single point, 6 runs (78 to 83 atoms): 5 to 22 s each on 16 vCPUs (AMD EPYC, Intel Xeon).", "HSE06 single point, 6 runs (78 to 83 atoms): 13 to 36 s each on 16 vCPUs (AMD EPYC, Intel Xeon)."]}